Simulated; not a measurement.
{"property": "segregation of a dopant, solute or vacancy to a planar fault", "host": "Ru", "host_structure": "hcp", "fault": "coherent twin boundary on (1 0 -1 1)", "guest": "Ir on a site of Ru", "series": ["Guests on sites of Ru at the coherent twin boundary on (1 0 -1 1) in hcp Ru"], "definition": "A segregation energy is that of the cell with the guest at a site, less that with it at the reference, 8.4 Å from the fault's middle. A negative one means that the fault binds the guest. The crystal is mirrored across the boundary.", "method": "r²SCAN, with plane waves and PAW, in a fixed periodic cell of 252 sites, in which the faults lie 19 Å apart and the guest 9.7 Å from its images. The learned potential PET-MAD, which knows no charge, relaxed 15 starts, with the guest or its neighbours pushed off each site. r²SCAN relaxed every atom, from each ideal site, keeping each start's symmetry. The plane waves faded out smoothly about a cutoff of 570 eV, with Gaussian smearing of 0.2 eV, and energies are taken to zero width. It was relaxed on 4×3×1 k-points, and its energy is on 7×6×1 (generalised). The DFT code's search for lower electronic states ran on each final structure, on the coarser mesh, and included magnetic ones. PBEsol and RPBE repeated the main sites as single points on r²SCAN's structures, at 360 and 360 eV. The structures were scaled by 0.996 for PBEsol and 1.011 for RPBE, which brings the pure host to that functional's own volume. There is no spin–orbit coupling, and no vibration or temperature. Neighbours are listed out to 3.22 Å, or to 1.22 times the nearest one's distance if that is more.", "known_errors": "These segregation energies haven't been checked against measurements. Wider or longer cells, or denser k-meshes, moved the energies of ten substitutional solutes in nonmagnetic elemental metals by 0.005 eV (5%) on average, and at most by 0.02. Larger cells weren't tried in compounds. A search with three times the starts and no symmetry changed one of 13 cases drawn at random, none of them an interstitial, by over 0.01 eV. That was Ni in TiN, by 0.06, which can leave its site in several directions. A metal's expansion is an estimate, corrected by the finer mesh's stress and a guessed stiffness, and can differ by 0.05 Å from its relaxed structure's.", "segregation_energy_on_the_tighter_site_in_the_fault's_middle_plane_eV": {"r2SCAN": 0.004, "PBEsol": 0.004, "RPBE": -0.005}, "agreement": "Every method is within 0.01 of zero.", "lowest_site_near_the_fault": {"height_ang": -1.89, "segregation_energy_eV": {"r2SCAN": -0.005, "PBEsol": -0.003, "RPBE": -0.003}}, "sites": [{"height_ang": 0.0, "segregation_energy_eV": {"r2SCAN": 0.004, "PBEsol": 0.004, "RPBE": -0.005}, "r2SCAN": {"without_the_guest": {"neighbours_ang": "2 Ru at 2.526, 4 Ru at 2.610, 2 Ru at 2.617, 1 Ru at 2.623, 2 Ru at 2.704", "bader_charge_e": 0.0}, "neighbours_ang": "2 Ru at 2.549, 4 Ru at 2.619, 3 Ru at 2.631, 2 Ru at 2.706", "move_off_the_site_ang": 0.0, "bader_charge_e": -0.43, "segregation_on_the_coarser_mesh_eV": 0.01}}, {"height_ang": 0.0, "segregation_energy_eV": {"r2SCAN": 0.025, "PBEsol": 0.025, "RPBE": 0.028}, "r2SCAN": {"without_the_guest": {"neighbours_ang": "2 Ru at 2.617, 1 Ru at 2.623, 2 Ru at 2.704, 4 Ru at 2.726, 4 Ru at 2.886", "bader_charge_e": 0.0}, "neighbours_ang": "3 Ru at 2.628, 2 Ru at 2.714, 4 Ru at 2.734, 4 Ru at 2.890", "move_off_the_site_ang": 0.0, "bader_charge_e": -0.44, "segregation_on_the_coarser_mesh_eV": 0.027}}, {"height_ang": -1.89, "segregation_energy_eV": {"r2SCAN": -0.005, "PBEsol": -0.003, "RPBE": -0.003}, "r2SCAN": {"without_the_guest": {"neighbours_ang": "3 Ru at 2.609, 1 Ru at 2.675, 2 Ru at 2.685, 2 Ru at 2.704, 2 Ru at 2.716, 2 Ru at 2.726", "bader_charge_e": -0.01}, "neighbours_ang": "3 Ru at 2.621, 1 Ru at 2.684, 2 Ru at 2.695, 2 Ru at 2.710, 2 Ru at 2.720, 2 Ru at 2.736", "move_off_the_site_ang": 0.0, "bader_charge_e": -0.44, "segregation_on_the_coarser_mesh_eV": -0.003}}, {"height_ang": -8.07, "segregation_energy_eV": {"r2SCAN": -0.005}, "r2SCAN": {"without_the_guest": {"neighbours_ang": "6 Ru at 2.642, 6 Ru at 2.705", "bader_charge_e": 0.0}, "neighbours_ang": "6 Ru at 2.653, 6 Ru at 2.711", "move_off_the_site_ang": 0.0, "bader_charge_e": -0.43, "segregation_on_the_coarser_mesh_eV": -0.004}}, {"height_ang": -8.41, "role": "the reference", "stands_at_eV": 0.0, "r2SCAN": {"without_the_guest": {"neighbours_ang": "6 Ru at 2.643, 4 Ru at 2.702, 2 Ru at 2.705", "bader_charge_e": 0.0}, "neighbours_ang": "6 Ru at 2.653, 4 Ru at 2.708, 2 Ru at 2.711", "move_off_the_site_ang": 0.0, "bader_charge_e": -0.43}}], "relaxation_volume_at_the_reference_from_the_cell's_pressure_r2SCAN_ang3": 0.7, "clean_fault_r2SCAN": {"energy_mJ_per_m2": 589, "expansion_along_the_normal_ang": 0.06, "volume_for_each_site_ang3": 13.55}, "perfect_crystal_r2SCAN": {"space_group": "P6_3/mmc (194)", "unstrained_cell_to_which_the_indices_refer": {"a_ang": 2.704, "b_ang": 2.704, "c_ang": 4.263, "alpha": 90.0, "beta": 90.0, "gamma": 120.0}, "bulk_modulus_at_fixed_shape_and_sites_GPa": 338}, "structures_r2SCAN": {"about": "The atoms are those nearest the guest, in Å from it, with z along the fault's normal.", "cell_ang": [[0.0, -9.727, 0.0], [9.465, 4.864, 0.0], [0.0, 0.0, 37.078]], "at_a_height_of_0.0_ang": ["Ir 0.000 0.000 0.000", "Ru 0.000 -1.100 -2.299", "Ru 0.000 -1.100 2.299", "Ru 1.356 1.196 -1.895", "Ru 1.356 1.196 1.895", "Ru -1.356 1.196 -1.895", "Ru -1.356 1.196 1.895", "Ru 0.000 2.630 0.000", "Ru 1.359 -2.253 0.000", "Ru -1.359 -2.253 0.000", "Ru 2.706 0.000 0.000", "Ru -2.706 0.000 0.000", "Ru 2.706 -1.095 -2.281", "Ru 2.706 -1.095 2.281", "Ru -2.706 -1.095 -2.281", "Ru -2.706 -1.095 2.281", "Ru -2.707 2.626 0.000", "Ru 2.707 2.626 0.000", "Ru 0.000 -3.672 -1.889", "Ru 0.000 -3.672 1.889", "Ru 1.353 0.035 -4.300", "Ru 1.353 0.035 4.300", "Ru -1.353 0.035 -4.300", "Ru -1.353 0.035 4.300", "Ru 0.000 2.282 -3.980", "Ru 0.000 2.282 3.980", "Ru -1.353 3.772 -2.279", "Ru -1.353 3.772 2.279", "Ru 1.353 3.772 -2.279", "Ru 1.353 3.772 2.279"], "at_the_reference": ["Ir 0.000 0.000 0.000", "Ru 0.000 -2.629 0.341", "Ru 1.357 2.254 0.343", "Ru -1.357 2.254 0.343", "Ru -1.357 -1.497 -1.720", "Ru 1.357 -1.497 -1.720", "Ru 0.000 1.124 2.405", "Ru -1.354 -1.126 2.054", "Ru 1.354 -1.126 2.054", "Ru 2.710 0.000 0.000", "Ru -2.710 0.000 0.000", "Ru 1.355 1.130 -2.059", "Ru -1.355 1.130 -2.059", "Ru -2.707 -2.623 0.342", "Ru 0.000 -0.368 -3.766", "Ru 2.707 -2.623 0.342", "Ru 2.707 1.120 2.398", "Ru -2.707 1.120 2.398", "Ru 0.000 3.376 -1.716", "Ru 0.000 -3.738 -2.057", "Ru 0.000 3.743 2.052", "Ru 1.353 -0.012 4.438", "Ru -1.353 -0.012 4.438", "Ru -1.353 -3.746 2.396", "Ru 1.353 -3.746 2.396", "Ru 4.057 2.245 0.342", "Ru -2.705 -0.367 -3.764", "Ru 2.705 -0.367 -3.764", "Ru -4.057 2.245 0.342", "Ru -4.057 -1.491 -1.714"]}, "run_times": ["r²SCAN relaxation of the perfect crystal, in the DFT code (2 atoms): 19 s on 8 vCPUs (AMD EPYC).", "a search of a boundary's structures on the learned potential PET-MAD (36 atoms): 39 s on 16 vCPUs (Intel Xeon).", "r²SCAN relaxation of a fault, with single points of it and of the perfect crystal, in the DFT code (36 atoms): 875 s on 16 vCPUs (AMD EPYC).", "a search of a guest's sites and forms on the learned potential PET-MAD (252 atoms): 62 s on 16 vCPUs (Intel Xeon).", "r²SCAN runs of the wide cell without a guest, in the DFT code, 2 runs (252 atoms): 1,324 to 3,319 s each on 16 vCPUs (Intel Xeon).", "r²SCAN relaxation and single point of a guest at one site, in the DFT code, 5 runs (252 atoms): 2,569 to 6,921 s each on 32 vCPUs (AMD EPYC).", "PBEsol search for the perfect crystal's volume, in the DFT code (2 atoms): 7 s on 8 vCPUs (AMD EPYC).", "PBEsol single points on r²SCAN's structures, in the DFT code, 4 runs (252 atoms): 45 to 47 s each on one H100.", "RPBE search for the perfect crystal's volume, in the DFT code (2 atoms): 9 s on 8 vCPUs (AMD EPYC).", "RPBE single points on r²SCAN's structures, in the DFT code, 4 runs (252 atoms): 46 to 50 s each on one H100."]}